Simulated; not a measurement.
{"material": "P6₃/mmc C(0001) on F-43m GaP(110)", "family": "metals on semiconductors and insulators", "design": {"substrate": "GaP", "film": "C P6_3/mmc", "fit": 1}, "method": "One abrupt interface between two stoichiometric slabs in vacuum, at 0 K, with the film strained to the substrate. Indices are on the axes of each space group's standard setting. Each crystal was relaxed beforehand in r²SCAN+rVV10 in VASP. The learned potential PET-MAD ranked its faces and endings, and with D3 chose the arrangement, and but for magnetic metals and some other magnets set the film's thinning and inner displacements and each slab's far face, which DFT holds as they are. r²SCAN+rVV10 in our DFT code (PAW, 480 eV, dipole correction) relaxed up to 6 Å on each side of the interface, and the same atoms of each slab alone, for up to three pairs of endings. The values are those of the pair with the highest work of separation less the cost of its two cuts, which is the potential's less what the bare slabs gain in DFT. Band edges are those of the unstrained bulk crystals in HSE06, plus any spin–orbit shift from r²SCAN in VASP, lined up by the atoms' potentials in each slab's middle, and followed to the interface along any field there.", "check_against_measurements": {"summary": "The barriers were compared with published measurements on 249 pairs, whatever face was measured and with a pair's two barriers related by its measured gap, and were 0.45 eV off for electrons and 0.53 for holes (root mean square), with the largest misses on wide gaps. Their differences between two substrates under one metal beat predicting none, though for electrons only narrowly without the gaps of over 5 eV, but those between two metals on one substrate didn't: they were 0.44 eV off against 0.38, though 70% of those measured at 0.2 eV or more had the right sign. The works were compared with those of 62 pairs, mostly from liquid drops on ceramics or glass and then raised by 28% (the median by which the solid metals' calculated surface energies exceed their liquids' measured surface tensions), and were 0.76 J/m² too high on average, most of all on nitrides, SiC and diamond, and their differences were worse than predicting none (1.04 against 0.54 J/m²). The dipole is unchecked. Where two metals' barriers were calculated to differ by 0.65 eV or more, the measured difference was typically a third of that, so a ranking of metals is the calculation's, and may not hold in real contacts. The 25 electron barriers that were calculated at 0.6 eV or less, with 1.5 eV or more for holes, were 0.5 eV too low on average. About a fifth of the library was added after this comparison: most of its magnets, ordered alloys and semimetals, every crystal of over 24 atoms, and those with Pr, Nd or a noble gas. Eleven electron barriers with those metals, seven of them Cr's, were then 0.77 eV off, or 0.43 without Cr on BN, which was 2.2 eV too low. Three more were stopped unfinished.", "properties": {"electron barrier": {"bar": "missed, with an error in a change of substrate of 0.63 eV, against a bar of 0.40 and 1.31 for predicting no change", "least_change_taken_as_resolved": "0.65 eV"}, "hole barrier": {"bar": "missed, with an error in a change of substrate of 0.80 eV, against a bar of 0.40 and 1.71 for predicting no change", "least_change_taken_as_resolved": "0.8 eV"}}, "failed": {"a barrier's change between two metals on one substrate": "an error of 0.44 eV, against a bar of 0.40 and 0.38 for predicting no change", "work of separation": "an error in a change of 1.04 J/m², against a bar of 0.45 and 0.54 for predicting no change"}}, "known_limit": "Against measurements of liquid metals on crystals with a gap, this method's works of separation did worse than predicting no change. They are those of ideal, clean faces, and can be many times the measured ones, above all on diamond, SiC and nitrides. Our DFT code often warns that a k-mesh, which is shifted off Γ, lacks the crystal's symmetry. For 107 bulk crystals with that warning, the HSE06 gaps were within 0.1 eV of VASP's. Its effect on the slabs is untested.", "warnings": ["Nothing tests how far the two crystals would react in time, or whether this interface could be grown. Other faces, endings or oxygen contents can give very different values."], "caution": "Some of these results are doubtful; see the notes after them.", "substrate": {"formula": "GaP", "space_group": "F-43m", "lattice_lengths_A": [5.434, 5.434, 5.434], "face": "(110)", "cells_in_the_ending": 1, "outer_planes_before_relaxing": "GaP, GaP at 1.9 Å", "on_the_relaxed_bare_face": "each element's outermost atom lies at a depth of 0.0 Å for P and 0.6 Å for Ga", "hse06_gap_eV": 2.21, "r2scan_rvv10_gap_without_spin_orbit_coupling_eV": 1.79, "spin_orbit_coupling_included": true, "bare_ionisation_energy_eV": 5.75, "bare_electron_affinity_eV": 3.54}, "film": {"formula": "C", "space_group": "P6_3/mmc", "lattice_lengths_A": [2.456, 2.456, 6.64], "face": "(0001)", "cells_in_the_ending": 1, "outer_planes_before_relaxing": "C₂, C₂ at 3.3 Å", "note": "The lattice lengths are the unstrained crystal's, and the bare levels the strained film's.", "bare_work_function_eV": 4.25}, "fit": "16 cells of C(0001) on 4 of GaP(110), with [14-50] along [1-1-2], in 83.5 Å² and 208 atoms; the film is strained by +2.7% and −2.7% in the plane and +0.1% along its normal", "values": {"electron_barrier_eV": 1.03, "hole_barrier_eV": 1.18, "work_of_separation_J_per_m2": 0.26, "shortest_distance_across_A": 3.38, "interface_dipole_eV": -0.31}, "standard_errors": {"electron_barrier_eV": 0.16, "hole_barrier_eV": 0.16, "interface_dipole_eV": 0.16}, "definitions": {"electron_barrier_eV": "The substrate's conduction edge less the Fermi level.", "hole_barrier_eV": "The Fermi level less the substrate's valence edge.", "work_of_separation_J_per_m2": "The energy to part the interface into two relaxed slabs, with the film still strained.", "shortest_distance_across_A": "The shortest distance between an atom of the substrate and one of the film.", "interface_dipole_eV": "How far joining raises the film's levels against the substrate's, from where a common vacuum level puts them.", "standard_errors": "Rough allowances for tied endings, a field in a slab, charge in r²SCAN's bands or a semimetal's gap on the k-mesh. They aren't statistical, and leave out the method's own error."}, "search": ["the learned potential PET-MAD, with D3's dispersion, relaxed 32 placings, and has a work of separation of 0.14 J/m² for this one", "GaP ends, before relaxing and in one cell of its face, in GaP, GaP at 1.9 Å", "C ends, before relaxing and in one cell of its face, in C₂, C₂ at 3.3 Å"], "other_endings": [], "bonding": "shortest distance across 3.38 Å (C–P, the film's atom first); contacts within 1.17 times their covalent radii and 0.7 Å of both atoms' shortest: none", "structure": {"cell_A": [[3.843, 5.434, 0.0], [-11.528, 5.434, 0.0], [0.0, 0.0, 44.8]], "symbols": "Ga P Ga P Ga P Ga P Ga P Ga P Ga P Ga P Ga P Ga P Ga P Ga P Ga P Ga P Ga P Ga P Ga P Ga P Ga P Ga P Ga P Ga P Ga P Ga P Ga P Ga P Ga P Ga P Ga P Ga P Ga P Ga P Ga P Ga P Ga P Ga P Ga P Ga P Ga P Ga P C C C C C C C C C C C C C C C C C C C C C C C C C C C C C C C C C C C C C C C C C C C C C C C C C C C C C C C C C C C C C C C C C C C C C C C C C C C C C C C C C C C C C C C C C C C C C C C C C C C C C C C C C C C C C C C C C C C C C C C C C C C C C C C C", "substrate_atoms": 80, "positions_from_the_learned_potential_A": [[-5.77, 7.77, 7.12], [-7.69, 6.64, 6.52], [-7.69, 5.44, 8.57], [-5.77, 9.51, 8.66], [-5.76, 8.14, 10.59], [-7.69, 6.77, 10.55], [-7.69, 5.43, 12.49], [-5.76, 9.51, 12.49], [-5.76, 8.15, 14.41], [-7.69, 6.79, 14.41], [-7.69, 5.43, 16.33], [-5.76, 9.51, 16.33], [-5.76, 8.15, 18.25], [-7.69, 6.79, 18.25], [-7.69, 5.42, 20.14], [-5.76, 9.49, 20.18], [-5.77, 8.15, 22.15], [-7.69, 6.8, 22.08], [-7.69, 5.05, 23.6], [-5.77, 9.35, 24.2], [-1.93, 7.77, 7.12], [-3.85, 6.64, 6.52], [-3.84, 5.44, 8.57], [-5.77, 4.08, 8.66], [-1.92, 8.14, 10.59], [-3.84, 6.77, 10.55], [-3.84, 5.43, 12.49], [-5.76, 4.08, 12.49], [-5.76, 2.72, 14.41], [-3.84, 6.79, 14.41], [-3.84, 5.43, 16.33], [-5.76, 4.08, 16.33], [-5.76, 2.72, 18.25], [-3.84, 6.79, 18.25], [-3.84, 5.42, 20.15], [-5.77, 4.06, 20.18], [-5.77, 2.72, 22.15], [-3.85, 6.8, 22.07], [-3.84, 5.06, 23.6], [-5.76, 3.92, 24.2], [-9.61, 7.77, 7.12], [-0.01, 1.2, 6.52], [-0.0, 0.0, 8.57], [1.92, 4.08, 8.66], [-9.61, 8.14, 10.59], [-0.0, 1.34, 10.55], [0.0, 0.0, 12.49], [1.92, 4.08, 12.49], [1.92, 2.72, 14.41], [0.0, 1.36, 14.41], [0.0, 0.0, 16.33], [1.92, 4.08, 16.33], [1.92, 2.72, 18.25], [-0.0, 1.36, 18.25], [-7.68, 10.85, 20.14], [1.92, 4.05, 20.19], [1.92, 2.72, 22.16], [0.0, 1.36, 22.08], [-7.69, 10.49, 23.61], [1.92, 3.93, 24.21], [-1.93, 2.34, 7.12], [-0.01, 6.64, 6.52], [-0.0, 5.44, 8.57], [-1.92, 4.08, 8.66], [-1.92, 2.7, 10.59], [-0.0, 6.77, 10.55], [0.0, 5.43, 12.49], [-1.92, 4.08, 12.49], [-1.92, 2.72, 14.41], [-0.0, 6.79, 14.41], [0.0, 5.43, 16.33], [-1.92, 4.08, 16.33], [-1.92, 2.72, 18.25], [-0.0, 6.79, 18.25], [0.0, 5.42, 20.14], [-1.92, 4.06, 20.18], [-1.92, 2.72, 22.15], [-0.0, 6.8, 22.07], [-0.0, 5.06, 23.6], [-1.92, 3.92, 24.2], [-7.84, 6.67, 38.28], [-6.47, 6.34, 38.28], [-7.89, 6.6, 34.75], [-6.85, 7.61, 34.75], [-7.89, 6.67, 31.28], [-6.52, 6.34, 31.27], [-7.93, 6.62, 27.84], [-6.89, 7.63, 27.84], [-6.16, 4.98, 38.28], [-4.79, 4.64, 38.28], [-6.21, 4.9, 34.75], [-5.17, 5.91, 34.75], [-6.2, 4.98, 31.27], [-4.84, 4.65, 31.27], [-6.25, 4.92, 27.83], [-5.22, 5.93, 27.81], [-7.12, 9.05, 38.28], [-5.75, 8.72, 38.28], [-7.17, 8.97, 34.75], [-6.13, 9.99, 34.75], [-7.16, 9.05, 31.28], [-5.79, 8.72, 31.27], [-7.21, 9.0, 27.84], [-6.18, 10.01, 27.85], [-5.44, 7.35, 38.28], [-4.07, 7.02, 38.28], [-5.49, 7.28, 34.75], [-4.45, 8.29, 34.75], [-5.48, 7.35, 31.27], [-4.12, 7.02, 31.27], [-5.53, 7.3, 27.82], [-4.49, 8.31, 27.82], [-3.76, 5.66, 38.28], [-2.39, 5.32, 38.28], [-3.81, 5.58, 34.75], [-2.77, 6.59, 34.75], [-3.8, 5.66, 31.27], [-2.43, 5.32, 31.27], [-3.85, 5.6, 27.81], [-2.81, 6.61, 27.82], [-2.08, 3.96, 38.28], [-0.71, 3.62, 38.28], [-2.13, 3.88, 34.75], [-1.09, 4.89, 34.75], [-2.12, 3.96, 31.28], [-0.75, 3.62, 31.28], [-2.17, 3.9, 27.84], [-1.13, 4.92, 27.83], [-0.39, 2.26, 38.28], [0.97, 1.93, 38.28], [-0.44, 2.18, 34.75], [0.59, 3.19, 34.75], [-0.44, 2.26, 31.28], [0.92, 1.92, 31.29], [-0.48, 2.21, 27.85], [0.55, 3.22, 27.85], [-10.24, 5.99, 38.28], [-8.87, 5.66, 38.28], [-10.29, 5.92, 34.75], [-9.26, 6.93, 34.75], [-10.29, 5.99, 31.28], [-8.92, 5.66, 31.28], [-10.33, 5.94, 27.85], [-9.3, 6.96, 27.85], [-8.56, 4.3, 38.28], [-7.19, 3.96, 38.28], [-8.61, 4.22, 34.75], [-7.58, 5.23, 34.75], [-8.6, 4.3, 31.28], [-7.24, 3.97, 31.27], [-8.65, 4.25, 27.84], [-7.61, 5.26, 27.84], [-3.04, 8.03, 38.28], [-1.67, 7.7, 38.28], [-3.09, 7.95, 34.75], [-5.89, 3.53, 34.75], [-3.09, 8.04, 31.27], [-1.71, 7.7, 31.27], [-3.13, 7.98, 27.82], [-5.94, 3.56, 27.82], [-1.35, 6.33, 38.28], [0.01, 6.0, 38.28], [-1.41, 6.26, 34.75], [-0.37, 7.27, 34.75], [-1.4, 6.34, 31.28], [-0.03, 6.0, 31.28], [-1.45, 6.28, 27.82], [-0.41, 7.3, 27.82], [0.33, 4.64, 38.28], [1.69, 4.3, 38.28], [0.28, 4.56, 34.75], [1.31, 5.57, 34.75], [0.28, 4.64, 31.28], [1.65, 4.3, 31.29], [0.23, 4.58, 27.84], [1.27, 5.6, 27.84], [2.01, 2.94, 38.28], [-8.15, 8.04, 38.28], [1.96, 2.86, 34.75], [-8.54, 9.31, 34.75], [1.96, 2.93, 31.29], [-8.2, 8.04, 31.28], [1.92, 2.89, 27.85], [-8.58, 9.33, 27.86], [-4.48, 3.28, 38.28], [-3.11, 2.94, 38.28], [-4.53, 3.2, 34.75], [-3.49, 4.21, 34.75], [-4.52, 3.28, 31.27], [-3.15, 2.95, 31.28], [-4.57, 3.22, 27.82], [-3.54, 4.23, 27.82], [-2.8, 1.58, 38.28], [-1.43, 1.25, 38.28], [-2.85, 1.5, 34.75], [-1.81, 2.51, 34.75], [-2.84, 1.58, 31.29], [-1.48, 1.25, 31.29], [-2.89, 1.53, 27.83], [-1.85, 2.54, 27.84], [2.73, 5.32, 38.28], [-7.43, 10.42, 38.28], [2.68, 5.24, 34.75], [-0.13, 0.82, 34.75], [2.68, 5.31, 31.29], [-7.48, 10.41, 31.29], [2.64, 5.27, 27.85], [-0.17, 0.84, 27.86]], "relaxed_positions_A": [[-5.77, 7.77, 7.12], [-7.69, 6.64, 6.52], [-7.69, 5.44, 8.57], [-5.77, 9.51, 8.66], [-5.76, 8.14, 10.59], [-7.69, 6.77, 10.55], [-7.69, 5.43, 12.49], [-5.76, 9.51, 12.49], [-5.76, 8.15, 14.41], [-7.69, 6.79, 14.41], [-7.69, 5.43, 16.33], [-5.76, 9.51, 16.33], [-5.76, 8.15, 18.25], [-7.69, 6.79, 18.25], [-7.69, 5.43, 20.16], [-5.76, 9.49, 20.19], [-5.76, 8.17, 22.17], [-7.69, 6.8, 22.09], [-7.69, 5.06, 23.63], [-5.77, 9.35, 24.21], [-1.93, 7.77, 7.12], [-3.85, 6.64, 6.52], [-3.84, 5.44, 8.57], [-5.77, 4.08, 8.66], [-1.92, 8.14, 10.59], [-3.84, 6.77, 10.55], [-3.84, 5.43, 12.49], [-5.76, 4.08, 12.49], [-5.76, 2.72, 14.41], [-3.84, 6.79, 14.41], [-3.84, 5.43, 16.33], [-5.76, 4.08, 16.33], [-5.76, 2.72, 18.25], [-3.84, 6.79, 18.25], [-3.84, 5.43, 20.16], [-5.76, 4.06, 20.19], [-5.76, 2.73, 22.16], [-3.84, 6.8, 22.09], [-3.84, 5.06, 23.63], [-5.76, 3.92, 24.21], [-9.61, 7.77, 7.12], [-0.01, 1.2, 6.52], [-0.0, 0.0, 8.57], [1.92, 4.08, 8.66], [-9.61, 8.14, 10.59], [-0.0, 1.34, 10.55], [0.0, 0.0, 12.49], [1.92, 4.08, 12.49], [1.92, 2.72, 14.41], [0.0, 1.36, 14.41], [0.0, 0.0, 16.33], [1.92, 4.08, 16.33], [1.92, 2.72, 18.25], [0.0, 1.36, 18.25], [-7.69, 10.86, 20.16], [1.92, 4.06, 20.19], [1.92, 2.73, 22.17], [0.0, 1.37, 22.09], [-7.68, 10.5, 23.62], [1.92, 3.92, 24.21], [-1.93, 2.34, 7.12], [-0.01, 6.64, 6.52], [-0.0, 5.44, 8.57], [-1.92, 4.08, 8.66], [-1.92, 2.7, 10.59], [-0.0, 6.77, 10.55], [0.0, 5.43, 12.49], [-1.92, 4.08, 12.49], [-1.92, 2.72, 14.41], [0.0, 6.79, 14.41], [0.0, 5.43, 16.33], [-1.92, 4.08, 16.33], [-1.92, 2.72, 18.25], [0.0, 6.79, 18.25], [0.0, 5.43, 20.16], [-1.92, 4.06, 20.19], [-1.92, 2.73, 22.16], [-0.0, 6.8, 22.09], [-0.0, 5.06, 23.62], [-1.92, 3.92, 24.21], [-7.77, 6.59, 37.77], [-6.4, 6.26, 37.77], [-7.82, 6.51, 34.24], [-6.79, 7.53, 34.24], [-7.87, 6.67, 30.9], [-6.51, 6.34, 30.9], [-7.85, 6.59, 27.54], [-6.81, 7.6, 27.54], [-6.09, 4.89, 37.77], [-4.72, 4.56, 37.77], [-6.14, 4.82, 34.24], [-5.1, 5.83, 34.24], [-6.19, 4.98, 30.91], [-4.83, 4.65, 30.91], [-6.17, 4.89, 27.57], [-5.13, 5.9, 27.55], [-7.05, 8.97, 37.77], [-5.68, 8.64, 37.77], [-7.1, 8.89, 34.24], [-6.07, 9.9, 34.24], [-7.16, 9.05, 30.9], [-5.79, 8.72, 30.9], [-7.13, 8.96, 27.55], [-6.09, 9.97, 27.56], [-5.37, 7.27, 37.77], [-4.0, 6.94, 37.77], [-5.42, 7.19, 34.24], [-4.38, 8.21, 34.24], [-5.47, 7.36, 30.9], [-4.11, 7.02, 30.91], [-5.44, 7.26, 27.55], [-4.41, 8.28, 27.56], [-3.69, 5.57, 37.77], [-2.32, 5.24, 37.77], [-3.74, 5.5, 34.24], [-2.7, 6.51, 34.24], [-3.79, 5.66, 30.91], [-2.43, 5.32, 30.91], [-3.77, 5.56, 27.56], [-2.73, 6.58, 27.56], [-2.01, 3.88, 37.77], [-0.64, 3.54, 37.77], [-2.06, 3.8, 34.24], [-1.02, 4.81, 34.24], [-2.11, 3.96, 30.91], [-0.75, 3.63, 30.91], [-2.08, 3.87, 27.59], [-1.05, 4.88, 27.57], [-0.32, 2.18, 37.77], [1.04, 1.84, 37.77], [-0.38, 2.1, 34.24], [0.66, 3.11, 34.24], [-0.43, 2.26, 30.91], [0.93, 1.93, 30.9], [-0.4, 2.17, 27.56], [0.63, 3.18, 27.56], [-10.17, 5.91, 37.77], [-8.81, 5.58, 37.77], [-10.22, 5.84, 34.24], [-9.19, 6.85, 34.24], [-10.28, 6.0, 30.9], [-8.91, 5.66, 30.9], [-10.25, 5.9, 27.54], [-9.21, 6.92, 27.54], [-8.49, 4.22, 37.77], [-7.12, 3.88, 37.77], [-8.54, 4.14, 34.24], [-7.51, 5.15, 34.24], [-8.59, 4.3, 30.9], [-7.23, 3.97, 30.91], [-8.57, 4.21, 27.56], [-7.53, 5.22, 27.55], [-2.97, 7.95, 37.77], [-1.6, 7.62, 37.77], [-3.02, 7.87, 34.24], [-5.82, 3.45, 34.24], [-3.07, 8.03, 30.91], [-1.7, 7.7, 30.91], [-3.04, 7.94, 27.57], [-5.85, 3.52, 27.58], [-1.29, 6.25, 37.77], [0.08, 5.92, 37.77], [-1.34, 6.18, 34.24], [-0.3, 7.19, 34.24], [-1.39, 6.34, 30.91], [-0.02, 6.0, 30.91], [-1.36, 6.25, 27.56], [-0.32, 7.26, 27.57], [0.4, 4.56, 37.77], [1.76, 4.22, 37.77], [0.35, 4.48, 34.24], [1.38, 5.49, 34.24], [0.29, 4.64, 30.91], [1.66, 4.3, 30.9], [0.32, 4.55, 27.56], [1.36, 5.56, 27.56], [2.08, 2.86, 37.77], [-8.09, 7.96, 37.77], [2.03, 2.78, 34.24], [-8.47, 9.23, 34.24], [1.97, 2.94, 30.9], [-8.19, 8.04, 30.9], [2.0, 2.85, 27.56], [-8.49, 9.29, 27.56], [-4.41, 3.2, 37.77], [-3.04, 2.86, 37.77], [-4.46, 3.12, 34.24], [-3.42, 4.13, 34.24], [-4.51, 3.28, 30.91], [-3.15, 2.95, 30.91], [-4.49, 3.19, 27.58], [-3.45, 4.2, 27.58], [-2.73, 1.5, 37.77], [-1.36, 1.17, 37.77], [-2.78, 1.42, 34.24], [-1.74, 2.43, 34.24], [-2.83, 1.58, 30.91], [-1.47, 1.25, 30.91], [-2.8, 1.49, 27.56], [-1.77, 2.5, 27.57], [2.8, 5.23, 37.77], [-7.36, 10.34, 37.77], [2.75, 5.16, 34.24], [-0.06, 0.73, 34.24], [2.69, 5.32, 30.9], [-7.47, 10.42, 30.9], [2.72, 5.23, 27.55], [-0.08, 0.8, 27.54]], "largest_force_eV_per_A": 0.072}, "notes_on_the_results": {"warnings": ["C has few states at its Fermi level, which its faces, strain or doping can therefore move, and it's calculated without spin–orbit coupling. On this k-mesh its slab shows a gap of 0.32 eV, within which that level is unsure, and the standard errors allow half of it."]}, "run_times": ["structure search with the learned potential PET-MAD and D3 (208 atoms): 870 s on 16 vCPUs (AMD EPYC).", "r²SCAN+rVV10 potentials and edges of a bulk crystal in our DFT code (2 atoms): 3 s on 16 vCPUs (AMD EPYC).", "HSE06 band edges of a bulk crystal in our DFT code (2 atoms): 8 s on 16 vCPUs (Intel Xeon).", "r²SCAN+rVV10 relaxation of a slab in our DFT code, 3 runs (80 to 208 atoms): 70 to 1,946 s each on 16 vCPUs (AMD EPYC, Intel Xeon).", "r²SCAN+rVV10 single point of a slab in our DFT code (208 atoms): 523 s on 60 vCPUs (Intel Xeon).", "r²SCAN+rVV10 single point of a slab in our DFT code, 2 runs (80 to 128 atoms): 152 to 161 s each on 16 vCPUs (AMD EPYC, Intel Xeon)."]}